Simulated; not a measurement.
{"material": "Fd-3m PrMg₂(100) on F-43m ZnSe(100)", "family": "metals on semiconductors and insulators", "design": {"substrate": "ZnSe", "film": "PrMg2", "fit": 1}, "method": "One abrupt interface between two stoichiometric slabs in vacuum, at 0 K, with the film strained to the substrate. Indices are on the axes of each space group's standard setting. Each crystal was relaxed beforehand in r²SCAN+rVV10 in VASP. The learned potential PET-MAD ranked its faces and endings, and with D3 chose the arrangement, and but for magnetic metals and some other magnets set the film's thinning and inner displacements and each slab's far face, which DFT holds as they are. r²SCAN+rVV10 in our DFT code (PAW, 480 eV, dipole correction) relaxed up to 6 Å on each side of the interface, and the same atoms of each slab alone, for up to three pairs of endings. The values are those of the pair with the highest work of separation less the cost of its two cuts, which is the potential's less what the bare slabs gain in DFT. Band edges are those of the unstrained bulk crystals in HSE06, plus any spin–orbit shift from r²SCAN in VASP, lined up by the atoms' potentials in each slab's middle, and followed to the interface along any field there.", "check_against_measurements": {"summary": "The barriers were compared with published measurements on 249 pairs, whatever face was measured and with a pair's two barriers related by its measured gap, and were 0.45 eV off for electrons and 0.53 for holes (root mean square), with the largest misses on wide gaps. Their differences between two substrates under one metal beat predicting none, though for electrons only narrowly without the gaps of over 5 eV, but those between two metals on one substrate didn't: they were 0.44 eV off against 0.38, though 70% of those measured at 0.2 eV or more had the right sign. The works were compared with those of 62 pairs, mostly from liquid drops on ceramics or glass and then raised by 28% (the median by which the solid metals' calculated surface energies exceed their liquids' measured surface tensions), and were 0.76 J/m² too high on average, most of all on nitrides, SiC and diamond, and their differences were worse than predicting none (1.04 against 0.54 J/m²). The dipole is unchecked. Where two metals' barriers were calculated to differ by 0.65 eV or more, the measured difference was typically a third of that, so a ranking of metals is the calculation's, and may not hold in real contacts. The 25 electron barriers that were calculated at 0.6 eV or less, with 1.5 eV or more for holes, were 0.5 eV too low on average. About a fifth of the library was added after this comparison: most of its magnets, ordered alloys and semimetals, every crystal of over 24 atoms, and those with Pr, Nd or a noble gas. Eleven electron barriers with those metals, seven of them Cr's, were then 0.77 eV off, or 0.43 without Cr on BN, which was 2.2 eV too low. Three more were stopped unfinished.", "properties": {"electron barrier": {"bar": "missed, with an error in a change of substrate of 0.63 eV, against a bar of 0.40 and 1.31 for predicting no change", "least_change_taken_as_resolved": "0.65 eV"}, "hole barrier": {"bar": "missed, with an error in a change of substrate of 0.80 eV, against a bar of 0.40 and 1.71 for predicting no change", "least_change_taken_as_resolved": "0.8 eV"}}, "failed": {"a barrier's change between two metals on one substrate": "an error of 0.44 eV, against a bar of 0.40 and 0.38 for predicting no change", "work of separation": "an error in a change of 1.04 J/m², against a bar of 0.45 and 0.54 for predicting no change"}}, "known_limit": "Against measurements of liquid metals on crystals with a gap, this method's works of separation did worse than predicting no change. They are those of ideal, clean faces, and can be many times the measured ones, above all on diamond, SiC and nitrides. Our DFT code often warns that a k-mesh, which is shifted off Γ, lacks the crystal's symmetry. For 107 bulk crystals with that warning, the HSE06 gaps were within 0.1 eV of VASP's. Its effect on the slabs is untested.", "warnings": ["The 4f electrons of Pr are held in the core, as for a trivalent atom, by pslibrary's PAW files with an added f projector that was set by agreement with VASP.", "Nothing tests how far the two crystals would react in time, or whether this interface could be grown. Other faces, endings or oxygen contents can give very different values."], "caution": "Some of these results are doubtful; see the notes after them.", "substrate": {"formula": "ZnSe", "space_group": "F-43m", "lattice_lengths_A": [5.645, 5.645, 5.645], "face": "(100)", "cells_in_the_ending": 2, "outer_planes_before_relaxing": "Zn, Se₂ at 1.4 Å, Zn₂ at 2.8 Å", "on_the_relaxed_bare_face": "each element's outermost atom lies at a depth of 0.0 Å for Zn and 0.1 Å for Se", "hse06_gap_eV": 2.34, "r2scan_rvv10_gap_without_spin_orbit_coupling_eV": 1.87, "spin_orbit_coupling_included": true, "bare_ionisation_energy_eV": 5.85, "bare_electron_affinity_eV": 3.51}, "film": {"formula": "PrMg2", "space_group": "Fd-3m", "lattice_lengths_A": [8.689, 8.689, 8.689], "face": "(100)", "cells_in_the_ending": 1, "outer_planes_before_relaxing": "Mg, Pr at 1.1 Å, Mg₂ at 2.2 Å (the cut goes through a plane of Mg₂, and leaves it partly filled, with Mg)", "on_the_relaxed_bare_face": "each element's outermost atom lies at a depth of 0.0 Å for Mg and 1.1 Å for Pr", "note": "The lattice lengths are the unstrained crystal's, and the bare levels the strained film's.", "bare_work_function_eV": 3.24}, "fit": "4 cells of PrMg₂(100) on 10 of ZnSe(100), with [01-1] along [02-1], in 159.3 Å² and 212 atoms; the film is strained by +2.7% and +2.7% in the plane and −1.6% along its normal", "values": {"electron_barrier_eV": 0.66, "hole_barrier_eV": 1.68, "work_of_separation_J_per_m2": 1.6, "shortest_distance_across_A": 2.54, "interface_dipole_eV": -0.94}, "standard_errors": {"work_of_separation_J_per_m2": 0.14, "electron_barrier_eV": 0.09, "hole_barrier_eV": 0.09, "interface_dipole_eV": 0.67, "shortest_distance_across_A": 0.02}, "definitions": {"electron_barrier_eV": "The substrate's conduction edge less the Fermi level.", "hole_barrier_eV": "The Fermi level less the substrate's valence edge.", "work_of_separation_J_per_m2": "The energy to part the interface into two relaxed slabs, with the film still strained.", "shortest_distance_across_A": "The shortest distance between an atom of the substrate and one of the film.", "interface_dipole_eV": "How far joining raises the film's levels against the substrate's, from where a common vacuum level puts them.", "standard_errors": "Rough allowances for tied endings, a field in a slab, charge in r²SCAN's bands or a semimetal's gap on the k-mesh. They aren't statistical, and leave out the method's own error."}, "search": ["the learned potential PET-MAD, with D3's dispersion, relaxed 96 placings of 6 pairs of endings, and has a work of separation of 1.67 J/m² for this one", "ZnSe(100) is made neutral by a partly filled outer plane, and ends, before relaxing and in 2 cells of its face, in Zn, Se₂ at 1.4 Å, Zn₂ at 2.8 Å", "PrMg₂ ends, before relaxing and in one cell of its face, in Mg, Pr at 1.1 Å, Mg₂ at 2.2 Å (the cut goes through a plane of Mg₂, and leaves it partly filled, with Mg)", "the potential has no spin, and was given La in place of Pr"], "other_endings": ["in the same DFT with ZnSe ending in Se, Zn₂ at 1.4 Å, Se₂ at 2.8 Å, which ranks 0.01 J/m² behind: electron barrier 0.61 eV, hole barrier 1.73 eV, dipole −2.27 eV and work of separation 1.88 J/m², with a bare ionisation energy of 7.24 eV for ZnSe and Mg–Se nearest across (its joined cell's furthest atom, of Zn, moved 3.20 Å; less sure, for a rearranged joined cell and the start of a reaction or of mixing)", "in the same DFT with PrMg₂ ending in Mg₂, Pr at 1.1 Å, Mg₂ at 2.2 Å, which ranks 0.01 J/m² behind: electron barrier 0.47 eV, hole barrier 1.87 eV, dipole −0.49 eV and work of separation 1.53 J/m², with a bare work function of 3.49 eV for PrMg₂ and Mg–Se nearest across (its joined cell's furthest atom, of Zn, moved 3.62 Å; less sure, for a rearranged joined cell, a rearranged bare slab and the start of a reaction or of mixing)", "another pair of endings ties with the first, in this ranking or in the potential's alone, so its values could have come first"], "bonding": "shortest distance across 2.54 Å (Mg–Se, the film's atom first); contacts within 1.17 times their covalent radii and 0.7 Å of both atoms' shortest: Mg–Se 5.0 per nm² at 2.54–2.82 Å, Mg–Zn 7.5 per nm² at 2.60–2.92 Å, Pr–Se 5.0 per nm² at 2.85–3.33 Å, Pr–Zn 3.1 per nm² at 2.97–3.37 Å", "structure": {"cell_A": [[-3.991, 11.974, 0.0], [-11.974, -3.991, 0.0], [0.0, 0.0, 44.8]], "symbols": "Zn Se Se Zn Zn Se Se Zn Zn Se Se Zn Zn Se Se Zn Zn Se Se Zn Zn Se Se Zn Zn Se Se Zn Zn Se Se Zn Zn Se Se Zn Zn Se Se Zn Zn Se Se Zn Zn Se Se Zn Zn Se Se Zn Zn Se Se Zn Zn Se Se Zn Zn Se Se Zn Zn Se Se Zn Zn Se Se Zn Zn Se Se Zn Zn Se Se Zn Zn Se Se Zn Zn Se Se Zn Zn Se Se Zn Zn Se Se Zn Zn Se Se Zn Zn Se Se Zn Zn Se Se Zn Zn Se Se Zn Zn Se Se Zn Zn Se Se Zn Zn Se Se Zn Zn Se Se Zn Zn Se Se Zn Zn Se Se Zn Zn Se Se Zn Mg Pr Mg Mg Pr Mg Mg Pr Mg Mg Pr Mg Mg Pr Mg Mg Pr Mg Mg Pr Mg Mg Pr Mg Mg Pr Mg Mg Pr Mg Mg Pr Mg Mg Pr Mg Mg Pr Mg Mg Pr Mg Mg Pr Mg Mg Pr Mg Mg Pr Mg Mg Pr Mg Mg Pr Mg Mg Pr Mg Mg Pr Mg Mg Pr Mg Mg Pr Mg Mg Pr Mg", "substrate_atoms": 140, "positions_from_the_learned_potential_A": [[-5.99, 2.0, 6.73], [-8.23, 2.0, 6.86], [-7.75, 5.99, 6.85], [-11.98, 3.99, 8.32], [-7.99, 3.99, 8.32], [-5.99, 3.98, 9.75], [-9.98, 4.0, 9.75], [-5.99, 2.0, 11.16], [-5.99, 5.99, 11.16], [-7.98, 2.0, 12.57], [-7.98, 5.99, 12.57], [-11.97, 3.99, 13.98], [-7.98, 3.99, 13.98], [-5.99, 3.99, 15.39], [-9.98, 3.99, 15.39], [-9.98, 5.99, 16.8], [-9.98, 2.0, 16.8], [-7.98, 2.0, 18.21], [-7.98, 5.99, 18.21], [-11.96, 4.0, 19.61], [-7.97, 3.99, 19.6], [-5.99, 4.0, 21.04], [-9.96, 4.01, 21.03], [-9.83, 5.96, 22.49], [-9.96, 2.01, 22.37], [-7.95, 1.83, 23.86], [-7.9, 5.85, 24.0], [-7.52, 3.38, 25.91], [-9.98, 5.99, 6.73], [-12.22, 5.99, 6.86], [-7.75, -2.0, 6.85], [-0.0, -0.0, 8.32], [-11.98, 7.98, 8.32], [-9.98, 7.97, 9.75], [-13.97, 7.99, 9.75], [-9.98, 5.99, 11.16], [-9.98, 9.98, 11.16], [-11.97, 5.99, 12.57], [-7.98, -2.0, 12.57], [-0.0, -0.0, 13.98], [-11.97, 7.98, 13.98], [-9.98, 7.98, 15.39], [-13.97, 7.98, 15.39], [-9.98, -2.0, 16.8], [-13.97, 5.99, 16.8], [-11.97, 5.99, 18.21], [-7.98, -2.0, 18.21], [-4.0, 11.97, 19.61], [-11.97, 7.97, 19.62], [-9.97, 7.94, 21.04], [-13.99, 7.95, 21.05], [-10.05, -2.0, 22.37], [-14.02, 6.0, 22.52], [-11.9, 6.1, 23.9], [-8.04, -1.86, 23.73], [-9.29, 9.21, 26.03], [-9.98, -1.99, 6.73], [-12.22, -1.99, 6.86], [-11.74, 2.0, 6.85], [-4.0, 3.99, 8.32], [-11.98, 0.0, 8.32], [-9.98, -0.01, 9.75], [-2.0, 4.0, 9.75], [-9.98, -2.0, 11.16], [-9.98, 2.0, 11.16], [-11.97, -2.0, 12.57], [-11.97, 2.0, 12.57], [-3.99, 3.99, 13.98], [-11.97, 0.0, 13.98], [-9.98, -0.0, 15.39], [-2.0, 3.99, 15.39], [-2.0, 5.99, 16.8], [-2.0, 2.0, 16.8], [-11.97, -2.0, 18.21], [-11.97, 2.0, 18.21], [-4.0, 3.99, 19.6], [-11.97, 0.0, 19.58], [-10.0, 0.0, 21.01], [-1.98, 3.98, 21.0], [-13.97, 1.99, 22.34], [-1.93, 2.01, 22.4], [-11.98, -2.11, 23.93], [-11.98, 2.02, 23.82], [-11.24, -0.14, 25.18], [-2.0, 5.99, 6.73], [-4.24, 5.99, 6.86], [-3.75, 9.98, 6.85], [-7.99, 7.98, 8.32], [-4.0, 7.98, 8.32], [-13.98, 3.98, 9.75], [-5.99, 7.99, 9.75], [-2.0, 5.99, 11.16], [-13.97, 5.99, 11.16], [-3.99, 5.99, 12.57], [-3.99, 9.98, 12.57], [-7.98, 7.98, 13.98], [-3.99, 7.98, 13.98], [-13.97, 3.99, 15.39], [-5.99, 7.98, 15.39], [-5.99, 9.98, 16.8], [-5.99, 5.99, 16.8], [-3.99, 5.99, 18.21], [-3.99, 9.98, 18.21], [-7.99, 7.99, 19.6], [-3.99, 7.99, 19.62], [-13.96, 4.04, 21.06], [-6.0, 7.96, 21.04], [-5.93, 9.92, 22.45], [-6.04, 5.99, 22.44], [-3.97, 6.06, 23.77], [-4.03, 9.91, 24.06], [-12.4, 4.17, 25.39], [-5.99, 9.99, 6.73], [-8.23, 9.98, 6.86], [-3.75, 2.0, 6.85], [-7.99, -0.0, 8.32], [-4.0, 0.0, 8.32], [-2.0, -0.01, 9.75], [-5.99, 0.01, 9.75], [-5.99, 9.98, 11.16], [-2.0, 2.0, 11.16], [-7.98, 9.98, 12.57], [-3.99, 2.0, 12.57], [-7.98, 0.0, 13.98], [-3.99, 0.0, 13.98], [-2.0, -0.0, 15.39], [-5.99, 0.0, 15.39], [-5.99, 2.0, 16.8], [-5.99, -2.0, 16.8], [-7.98, 9.98, 18.21], [-3.99, 2.0, 18.21], [-7.98, 0.0, 19.6], [-3.95, -0.0, 19.6], [-1.98, -0.03, 21.07], [-5.97, 0.03, 20.99], [-5.97, 2.0, 22.4], [-6.05, -1.98, 22.31], [-8.08, 10.03, 23.81], [-3.93, 2.08, 23.86], [-4.39, 0.13, 25.34], [-8.8, -0.62, 38.07], [-10.71, 8.72, 37.05], [-11.16, 0.25, 36.19], [-10.17, -2.73, 36.19], [-7.71, -0.25, 35.11], [-9.18, 9.23, 34.01], [-12.19, 8.23, 33.99], [-10.69, -1.25, 32.93], [-7.2, -1.74, 31.86], [-8.19, 1.25, 31.86], [-13.71, 7.7, 30.79], [-9.16, -0.76, 29.7], [-6.23, 0.27, 29.71], [-10.7, 8.73, 28.6], [-11.15, 0.32, 27.74], [-10.16, -2.76, 27.57], [-7.75, -0.18, 26.14], [-11.96, 8.25, 25.45], [-10.79, 5.37, 38.07], [-8.71, 2.73, 37.05], [-13.16, 6.23, 36.19], [-12.16, 3.26, 36.19], [-9.71, 5.74, 35.11], [-7.19, 3.25, 34.01], [-10.2, 2.25, 33.99], [-12.69, 4.74, 32.93], [-9.19, 4.24, 31.86], [-10.19, 7.24, 31.86], [-11.71, 1.75, 30.82], [-11.17, 5.28, 29.7], [-8.18, 6.25, 29.68], [-8.66, 2.81, 28.73], [-13.2, 6.19, 27.56], [-12.22, 3.17, 27.77], [-9.64, 5.86, 26.28], [-10.08, 2.36, 25.67], [-2.81, 1.38, 38.07], [-4.72, 10.71, 37.05], [-5.18, 2.24, 36.19], [-4.18, -0.73, 36.19], [-1.73, 1.75, 35.11], [-15.17, 7.24, 34.01], [-6.2, 10.23, 33.99], [-4.71, 0.75, 32.93], [-1.21, 0.25, 31.86], [-2.21, 3.25, 31.86], [-7.69, 9.75, 30.85], [-3.21, 1.28, 29.7], [-12.2, -1.78, 29.66], [-4.72, 10.73, 28.71], [-5.29, 2.22, 27.55], [-4.19, -0.78, 27.76], [-1.77, 1.81, 26.35], [-6.14, 10.31, 25.6], [-4.81, 7.36, 38.07], [-2.73, 4.73, 37.05], [-7.17, 8.23, 36.19], [-6.18, 5.26, 36.19], [-3.72, 7.74, 35.11], [-13.17, 1.25, 34.01], [-4.21, 4.24, 33.99], [-6.7, 6.74, 32.93], [-3.21, 6.24, 31.86], [-4.2, 9.23, 31.86], [-5.67, 3.73, 30.84], [-5.18, 7.22, 29.68], [-14.23, 4.25, 29.69], [-2.77, 4.69, 28.69], [-7.11, 8.26, 27.62], [-6.17, 5.2, 27.59], [-3.71, 7.75, 26.13], [-4.24, 4.15, 25.43]], "relaxed_positions_A": [[-5.99, 2.0, 6.73], [-8.23, 2.0, 6.86], [-7.75, 5.99, 6.85], [-11.98, 3.99, 8.32], [-7.99, 3.99, 8.32], [-5.99, 3.98, 9.75], [-9.98, 4.0, 9.75], [-5.99, 2.0, 11.16], [-5.99, 5.99, 11.16], [-7.98, 2.0, 12.57], [-7.98, 5.99, 12.57], [-11.97, 3.99, 13.98], [-7.98, 3.99, 13.98], [-5.99, 3.99, 15.39], [-9.98, 3.99, 15.39], [-9.98, 5.99, 16.8], [-9.98, 2.0, 16.8], [-7.98, 2.0, 18.21], [-7.98, 5.99, 18.21], [-11.96, 4.0, 19.63], [-7.96, 3.99, 19.62], [-5.98, 4.01, 21.06], [-9.95, 4.02, 21.02], [-9.83, 5.99, 22.49], [-9.91, 2.02, 22.4], [-7.93, 1.87, 23.9], [-7.94, 5.95, 23.99], [-7.49, 3.31, 25.99], [-9.98, 5.99, 6.73], [-12.22, 5.99, 6.86], [-7.75, -2.0, 6.85], [-0.0, -0.0, 8.32], [-11.98, 7.98, 8.32], [-9.98, 7.97, 9.75], [-13.97, 7.99, 9.75], [-9.98, 5.99, 11.16], [-9.98, 9.98, 11.16], [-11.97, 5.99, 12.57], [-7.98, -2.0, 12.57], [0.0, 0.0, 13.98], [-11.97, 7.98, 13.98], [-9.98, 7.98, 15.39], [-13.97, 7.98, 15.39], [-9.98, -2.0, 16.8], [-13.97, 5.99, 16.8], [-11.97, 5.99, 18.21], [-7.98, -2.0, 18.21], [-4.0, 11.97, 19.63], [-11.98, 7.98, 19.64], [-9.97, 7.97, 21.03], [-13.99, 7.96, 21.06], [-10.04, -1.99, 22.41], [-14.03, 5.99, 22.53], [-11.9, 6.08, 23.87], [-8.04, -1.84, 23.76], [-9.3, 9.17, 26.01], [-9.98, -1.99, 6.73], [-12.22, -1.99, 6.86], [-11.74, 2.0, 6.85], [-4.0, 3.99, 8.32], [-11.98, 0.0, 8.32], [-9.98, -0.01, 9.75], [-2.0, 4.0, 9.75], [-9.98, -2.0, 11.16], [-9.98, 2.0, 11.16], [-11.97, -2.0, 12.57], [-11.97, 2.0, 12.57], [-3.99, 3.99, 13.98], [-11.97, 0.0, 13.98], [-9.98, 0.0, 15.39], [-2.0, 3.99, 15.39], [-2.0, 5.99, 16.8], [-2.0, 2.0, 16.8], [-11.97, -2.0, 18.21], [-11.97, 2.0, 18.21], [-4.01, 3.99, 19.62], [-11.96, 0.01, 19.6], [-9.99, 0.01, 21.01], [-1.98, 4.0, 20.99], [-13.99, 2.0, 22.37], [-1.92, 2.01, 22.39], [-12.0, -2.12, 23.92], [-11.96, 2.03, 23.78], [-11.24, -0.11, 25.12], [-2.0, 5.99, 6.73], [-4.24, 5.99, 6.86], [-3.75, 9.98, 6.85], [-7.99, 7.98, 8.32], [-4.0, 7.98, 8.32], [-13.98, 3.98, 9.75], [-5.99, 7.99, 9.75], [-2.0, 5.99, 11.16], [-13.97, 5.99, 11.16], [-3.99, 5.99, 12.57], [-3.99, 9.98, 12.57], [-7.98, 7.98, 13.98], [-3.99, 7.98, 13.98], [-13.97, 3.99, 15.39], [-5.99, 7.98, 15.39], [-5.99, 9.98, 16.8], [-5.99, 5.99, 16.8], [-3.99, 5.99, 18.21], [-3.99, 9.98, 18.21], [-7.99, 7.99, 19.62], [-3.99, 7.98, 19.63], [-13.96, 4.04, 21.04], [-6.0, 7.96, 21.03], [-5.93, 9.91, 22.48], [-6.04, 6.0, 22.5], [-3.97, 6.07, 23.81], [-4.01, 9.9, 24.05], [-12.35, 4.15, 25.36], [-5.99, 9.99, 6.73], [-8.23, 9.98, 6.86], [-3.75, 2.0, 6.85], [-7.99, -0.0, 8.32], [-4.0, 0.0, 8.32], [-2.0, -0.01, 9.75], [-5.99, 0.01, 9.75], [-5.99, 9.98, 11.16], [-2.0, 2.0, 11.16], [-7.98, 9.98, 12.57], [-3.99, 2.0, 12.57], [-7.98, 0.0, 13.98], [-3.99, 0.0, 13.98], [-2.0, 0.0, 15.39], [-5.99, 0.0, 15.39], [-5.99, 2.0, 16.8], [-5.99, -2.0, 16.8], [-7.98, 9.98, 18.21], [-3.99, 2.0, 18.21], [-7.98, 0.0, 19.62], [-3.95, -0.0, 19.62], [-1.98, -0.04, 21.06], [-5.96, 0.03, 21.0], [-5.97, 2.0, 22.43], [-6.04, -1.97, 22.37], [-8.06, 10.03, 23.85], [-3.91, 2.08, 23.84], [-4.41, 0.15, 25.34], [-8.81, -0.63, 38.07], [-10.72, 8.7, 37.05], [-11.18, 0.23, 36.19], [-10.18, -2.74, 36.19], [-7.72, -0.26, 35.11], [-9.2, 9.22, 34.01], [-12.2, 8.22, 33.99], [-10.71, -1.26, 32.93], [-7.21, -1.76, 31.86], [-8.21, 1.24, 31.86], [-13.72, 7.67, 30.83], [-9.18, -0.79, 29.69], [-6.26, 0.25, 29.73], [-10.72, 8.69, 28.58], [-11.15, 0.28, 27.71], [-10.17, -2.79, 27.58], [-7.74, -0.18, 26.21], [-11.94, 8.23, 25.43], [-10.81, 5.35, 38.07], [-8.73, 2.72, 37.05], [-13.17, 6.22, 36.19], [-12.18, 3.25, 36.19], [-9.72, 5.72, 35.11], [-7.2, 3.23, 34.01], [-10.21, 2.23, 33.99], [-12.7, 4.72, 32.93], [-9.2, 4.23, 31.86], [-10.2, 7.22, 31.86], [-11.7, 1.72, 30.78], [-11.19, 5.26, 29.72], [-8.21, 6.24, 29.69], [-8.69, 2.8, 28.73], [-13.19, 6.21, 27.57], [-12.24, 3.15, 27.76], [-9.63, 5.83, 26.28], [-10.06, 2.36, 25.68], [-2.82, 1.36, 38.07], [-4.73, 10.7, 37.05], [-5.19, 2.23, 36.19], [-4.19, -0.75, 36.19], [-1.74, 1.73, 35.11], [-15.18, 7.22, 34.01], [-6.22, 10.21, 33.99], [-4.72, 0.73, 32.93], [-1.22, 0.24, 31.86], [-2.22, 3.23, 31.86], [-7.73, 9.75, 30.86], [-3.23, 1.27, 29.71], [-12.22, -1.79, 29.66], [-4.82, 10.68, 28.74], [-5.31, 2.2, 27.55], [-4.24, -0.8, 27.76], [-1.77, 1.84, 26.35], [-6.07, 10.37, 25.62], [-4.82, 7.35, 38.07], [-2.74, 4.71, 37.05], [-7.18, 8.21, 36.19], [-6.19, 5.24, 36.19], [-3.73, 7.72, 35.11], [-13.19, 1.24, 34.01], [-4.22, 4.23, 33.99], [-6.72, 6.72, 32.93], [-3.22, 6.23, 31.86], [-4.22, 9.22, 31.86], [-5.69, 3.69, 30.91], [-5.2, 7.2, 29.68], [-14.24, 4.23, 29.7], [-2.84, 4.67, 28.72], [-7.13, 8.25, 27.61], [-6.19, 5.17, 27.61], [-3.68, 7.77, 26.18], [-4.21, 4.14, 25.44]], "largest_force_eV_per_A": 0.027}, "notes_on_the_results": {"warnings": ["ZnSe's bare levels, and so the dipole, are those of its partly filled plane, and may be far from a real surface's. So may the line-up, where the crystals hardly bond.", "The joined cell has rearranged, moving an atom of Zn in ZnSe by 3.6 Å, and another search could end elsewhere.", "The crystals have begun to react or mix, and the values include that. These atoms have lost at least half of their shortest bonds to their own crystal, and are bonded to the other: 2 Zn of ZnSe (from Se to Mg).", "Alone, the slab of ZnSe has rearranged, moving an atom of Zn by 1.2 Å. Its bare levels are that slab's, and the work is measured against it."]}, "run_times": ["structure search with the learned potential PET-MAD and D3 (212 atoms): 596 s on 16 vCPUs (Intel Xeon).", "r²SCAN+rVV10 potentials and edges of a bulk crystal in our DFT code (2 atoms): 5 s on 16 vCPUs (Intel Xeon).", "HSE06 band edges of a bulk crystal in our DFT code (2 atoms): 6 s on 16 vCPUs (AMD EPYC).", "r²SCAN+rVV10 relaxation of a slab in our DFT code, 7 runs (72 to 212 atoms): 68 to 1,577 s each on 16 vCPUs (AMD EPYC).", "r²SCAN+rVV10 single point of a slab in our DFT code, 5 runs (140 to 212 atoms): 174 to 973 s each on 60 vCPUs (AMD EPYC, Intel Xeon).", "r²SCAN+rVV10 single point of a slab in our DFT code, 2 runs (72 atoms): 87 to 149 s each on 16 vCPUs (AMD EPYC, Intel Xeon)."]}